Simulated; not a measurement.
{"title": "Diffusion of Ag through TaSi₂, as an interstitial", "series": ["Ag in silicides, between the sites", "Guests in TaSi₂, between the sites"], "method": "Plane-wave PAW DFT in our DFT code, in a neutral periodic cell of the ideal crystal, of fixed size, at 0 K, with no zero-point energy or spin–orbit coupling. The learned potential PET-OMat-S 1.0 proposed starting structures, and gives none of the values. r²SCAN relaxed them with quicker settings: a 2×2×2 k-mesh, a smearing of 0.2 eV, coarser grids, larger cores for a host's late metals, and plane waves that fade out around 390 eV. r²SCAN's energies are single points at those structures, on a 5×5×5 mesh (interpolated from a coarser one) with that cutoff at 450 eV and a search for lower electronic and magnetic states, and are extrapolated from a smearing of 0.1 eV to none. PBEsol, RPBE and optB86b-vdW gave single points on the coarse mesh, with spin only where r²SCAN has moments and with those structures stretched to each one's own lattice, and take r²SCAN's correction for the mesh. Tantalum has 13 valence electrons.", "search": "The potential found 17 forms and tried 91 paths between them. r²SCAN then made 21 relaxations, screened the saddles that could matter by single points, and made 16 climbing-image elastic bands, from bent starts. No saddle's vibrations were calculated. The search lets the guest push out a host atom that stays near, but adds no other defect to the ideal crystal. This is diffusion through the perfect lattice, while in a real film grain boundaries are often much faster.", "definitions": "The migration barrier is the highest saddle of the lowest path found on which the guest can travel without end, over the defect's lowest form. The highest saddle over the guest's own element is the solution energy plus the barrier. The guest comes from face-centred cubic Ag. A relaxation volume is by how much the defect would swell the crystal at a fixed shape (which the bulk modulus also assumes), and directions are on the conventional cell's three axes.", "known_errors": "Interstitials' barriers in compounds haven't been checked against measurements. In tests, a final mesh 1.6 times as dense moved 9 barriers by 0.01 eV on average (0.4% of their size, and 0.03 eV at most), and 21 vacancies' formation energies by 0.03 eV on average (1.4% of their size, and 0.13 eV at most). Cells of twice the size moved 14 barriers by 0.09 eV on average (3.0% of their size, and 0.39 eV at most), and 12 vacancies' formation energies by 0.07 eV on average (2.3% of their size, and 0.29 eV at most). VASP in our DFT code's place moved 7 barriers by 0.01 eV on average (0.3% of their size, and 0.02 eV at most), and 4 vacancies' formation energies by 0.01 eV on average (0.3% of their size, and 0.02 eV at most). The search can miss a lower path or form. Of 53 routes that a test searched again, twice as hard and with other potentials, 4 ended with a saddle or a resting form over 0.1 eV lower, and 2 with one that much higher, by up to 23% of the barrier. ", "host": {"name": "TaSi₂", "structure": "CrSi₂ type", "space_group": "P6_222 (180)", "r²SCAN lattice constants, Å": [4.777, 4.777, 6.556], "r²SCAN bulk modulus, GPa": 196, "supercell": "162 sites, at least 13.11 Å from their images", "formation energy, eV per atom": {"r²SCAN": -0.46, "PBEsol": -0.58, "RPBE": -0.44, "optB86b-vdW": -0.45}, "r²SCAN mean Bader charges, e": {"Ta": 0.94, "Si": -0.47}, "r²SCAN chemical potentials, in eV from the pure elements'": {"Ta-rich": {"Ta": 0.0, "Si": -0.69}, "Si-rich": {"Ta": -1.38, "Si": 0.0}}}, "values": {"migration barrier, eV": {"r²SCAN": 0.83, "PBEsol": 0.83, "RPBE": 0.7, "optB86b-vdW": 0.79}, "solution energy, eV": {"r²SCAN": 5.64, "PBEsol": 5.4, "RPBE": 5.43, "optB86b-vdW": 5.3}, "highest saddle over the guest's own element, eV": {"r²SCAN": 6.47, "PBEsol": 6.23, "RPBE": 6.13, "optB86b-vdW": 6.09}, "directions": "That barrier is for travel in all three dimensions.", "agreement": "r²SCAN, PBEsol, RPBE and optB86b-vdW put the migration barrier from 0.70 to 0.83 eV, a spread of 16% of r²SCAN's value."}, "rates": {"about": "Each is log₁₀ of a rate in s⁻¹, as ν exp(−E/kT) with that functional's energy. ν is 3.8 THz, the frequency in a sine-shaped well of the limiting hop's r²SCAN height, length and mass. That leaves out the entropy and the number of equivalent hops, which can add two or more decades, and an error of 0.1 eV is 0.75 decades at 400 °C.", "one interstitial's passages over the highest saddle": {"100 °C": {"r²SCAN": 1.4, "PBEsol": 1.4, "RPBE": 3.1, "optB86b-vdW": 1.9}, "400 °C": {"r²SCAN": 6.4, "PBEsol": 6.4, "RPBE": 7.3, "optB86b-vdW": 6.7}, "800 °C": {"r²SCAN": 8.7, "PBEsol": 8.7, "RPBE": 9.3, "optB86b-vdW": 8.9}}}, "the lowest form, in r²SCAN": {"form": "The guest lies off the sites, 1.7 Å from the nearest.", "guest's nearest atoms' distances, Å": {"Si": [2.25, 2.25, 2.25, 2.25], "Ta": [2.73, 2.73, 2.73, 2.73]}, "guest's Bader charge, e": -1.71, "guest's Bader volume, Å³": 18.1, "guest's moment, μB": 0.0, "relaxation volume, Å³": 25.9, "atoms around the guest (x y z from it, Å)": "Si -1.36 1.13 -1.38; Si 1.36 -1.13 -1.38; Si 1.36 1.14 1.38; Si -1.35 -1.14 1.38; Ta -1.19 2.18 1.14; Ta 1.20 -2.18 1.14; Ta 1.20 2.17 -1.14; Ta -1.20 -2.17 -1.14"}, "the highest saddle, in r²SCAN": {"on a hop in which": "an atom of Si moves 1.98 Å, an atom of Si moves 1.65 Å and an atom of Si moves 1.61 Å", "guest's nearest atoms' distances, Å": {"Si": [2.55, 2.58, 2.6, 2.73, 2.75, 3.21, 3.26, 3.27, 3.27], "Ta": [2.72, 2.73, 2.82, 2.86, 2.86]}, "guest's moment, μB": 0.0, "relaxation volume, Å³": 23.4, "atoms around the guest (x y z from it, Å)": "Si -0.20 1.47 -2.08; Si 1.20 -0.61 2.21; Si 2.14 1.45 0.26; Ta -0.06 -1.46 -2.29; Ta -1.24 0.74 2.31; Si -0.07 -2.73 0.00; Si -2.42 1.31 0.04; Ta 2.46 -1.38 0.03; Ta -0.02 2.86 0.05; Ta -2.48 -1.43 0.01; Si 1.64 0.28 -2.75; Si -1.20 -2.10 2.19; Si -2.44 0.01 -2.17; Si 1.10 2.05 2.30"}, "path": {"about": "Energies here are r²SCAN's with the quicker settings, over form A, which is the lowest with the final ones. These hops can be repeated without end, and each round advances the guest by 2.19 Å along [0 0 1] on average.", "forms": {"A": {"energy, eV": 0.0, "form": "The guest lies off the sites, 1.7 Å from the nearest."}, "B": {"energy, eV": 0.05, "form": "The guest is on a site of Si, 0.44 Å from its centre. An atom of Si (2.2 Å from the guest) lies off the sites, 2.19 Å from an atom of Si."}, "C": {"energy, eV": 0.31, "form": "The guest is on a site of Si, 0.09 Å from its centre. An atom of Si (3.6 Å from the guest) lies off the sites, 2.21 Å from an atom of Si."}, "D": {"energy, eV": 0.55, "form": "The guest is on a site of Si, 0.43 Å from its centre. An atom of Si (2.2 Å from the guest) lies off the sites, 2.2 Å from an atom of Si."}, "E": {"energy, eV": 0.27, "form": "The guest lies off the sites, 1.79 Å from the nearest."}}, "hops": [{"from": "B", "to": "C", "in which": "an atom of Si moves 1.98 Å, an atom of Si moves 1.65 Å and an atom of Si moves 1.61 Å", "top, eV": 0.83}, {"from": "C", "to": "D", "in which": "an atom of Si moves 1.36 Å and an atom of Si moves 1.27 Å", "top, eV": 0.77}, {"from": "D", "to": "E", "in which": "an atom of Si moves 1.54 Å and the guest moves 1.42 Å", "top, eV": 0.63}, {"from": "E", "to": "B", "in which": "an atom of Si moves 1.54 Å and the guest moves 1.45 Å", "top, eV": 0.43}]}, "run_times": ["r²SCAN relaxation of the perfect supercell, in our DFT code (162 atoms): 145 s on 16 vCPUs (AMD EPYC).", "r²SCAN single points at the full cutoff, on the fine mesh with a search for lower electronic states, and on the coarse mesh, in our DFT code, 8 runs (162 to 163 atoms): 407 to 623 s each on 32 vCPUs (AMD EPYC, Intel Xeon).", "single points in PBEsol, RPBE, optB86b-vdW, in our DFT code, 2 runs (162 to 163 atoms): 154 to 2,478 s each on 8 vCPUs (AMD EPYC, Intel Xeon).", "relaxations of a reference crystal or molecule in each functional, in our DFT code, 8 runs (1 to 9 atoms): 5 to 46 s each on 8 vCPUs (AMD EPYC).", "a search for forms and paths with the learned potential PET-OMat-S 1.0, which only proposes structures (163 atoms): 1,243 s on 8 vCPUs (AMD EPYC).", "a stretch of the search for the lowest path, which is many r²SCAN relaxations and elastic bands, in our DFT code, 5 runs (163 atoms): 1,119 to 3,465 s each on 16 vCPUs (AMD EPYC, Intel Xeon)."]}